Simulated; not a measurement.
{"series": "Paramagnetic Y on a cation's site, where that cation's formal charge and the defect's charge add to +4, with S = 1/2", "what_changes": "the host or the site, and with them perhaps the atom that holds the spin", "about": "These values are gathered from the members' own records, and the series may have further members that aren't given here. A pair of members is compared in the methods that have both. The methods disagree on it if two put it in opposite orders, each by more than any stated margin, and it's otherwise too close to tell if one is within that margin. Signs are counted likewise. A percentage is null where the mean size is within the margin. Agreement between methods doesn't show that they're right.", "quantities": [{"quantity": "the isotropic hyperfine coupling of ⁸⁹Y, in MHz", "methods_and_checks": ["These are calculated by DFT in VASP, in HSE06, a dielectric-dependent PBE0, r²SCAN and PBEsol, all at HSE06's static structure, with no spin–orbit coupling. Even in the hybrids, a small isotropic part can be off by tens of per cent or more for that reason, as each record's tests on radicals show. Each cell has one k-point. For the same spin density a coupling goes as 1/S. Against measured couplings, HSE06's median error in size was 7% for nuclei other than transition-metal guests' own, which passed our check, and 39% for those, which missed it: d³ and d⁵ ions were too small, and the d⁷ and d⁸ ions of Co, Ni and Cu too large."], "members": [{"member": "Y_Al(+1) in wurtzite AlN", "note": "In PBEsol this coupling differs between the one k-point and a mesh by 49% of the larger.", "HSE06": -13.0, "DD-PBE0": -12.5, "r²SCAN": -0.78, "PBEsol": 10.6}, {"member": "Y_Al(+1) in α-Al₂O₃", "HSE06": -8.29, "DD-PBE0": -8.48, "r²SCAN": -7.07, "PBEsol": -3.37}, {"member": "Y_Ge(0) in quartz-type GeO₂", "note": "perhaps not the lowest state", "HSE06": 4.85, "DD-PBE0": 4.83, "r²SCAN": 5.38, "PBEsol": 5.41}, {"member": "Y_Ge(0) in rutile GeO₂", "HSE06": 4.37, "DD-PBE0": 4.4, "r²SCAN": 3.53, "PBEsol": 2.64}, {"member": "Y_Hf(0) in Hf₀.₅Zr₀.₅O₂ in hafnia's polar orthorhombic form, with Hf and Zr in alternate (001) planes", "note": "a small coupling of Zr is rough; perhaps not the lowest state", "HSE06": -2.83, "DD-PBE0": -2.78, "r²SCAN": -2.59, "PBEsol": -1.49}, {"member": "Y_Hf(0) in hafnon, HfSiO₄", "HSE06": -1.9, "DD-PBE0": -1.97, "r²SCAN": -1.93, "PBEsol": -1.27}, {"member": "Y_Hf(0) in monoclinic HfO₂", "note": "perhaps not the lowest state", "HSE06": 2.83, "DD-PBE0": 2.72, "r²SCAN": 2.92, "PBEsol": 2.37}, {"member": "Y_Hf(0) in polar orthorhombic HfO₂", "note": "its own record has a further note; perhaps not the lowest state", "HSE06": -2.65, "DD-PBE0": -2.57, "r²SCAN": -2.27, "PBEsol": -1.16}, {"member": "Y_In(+1) in bixbyite In₂O₃", "note": "on site 2 of In's 2 kinds (6 O at a mean 2.19 Å in the crystal)", "HSE06": 0.06, "DD-PBE0": 0.09, "r²SCAN": 0.01, "PBEsol": 0.16}, {"member": "Y_La(+1) in hexagonal La₂O₃", "HSE06": 10.0, "DD-PBE0": 9.74, "r²SCAN": 8.49, "PBEsol": 6.65}, {"member": "Y_Si(0) in α-quartz SiO₂", "HSE06": 3.2, "DD-PBE0": 3.13, "r²SCAN": 3.65, "PBEsol": 4.09}, {"member": "Y_Si(0) in β-Si₃N₄", "HSE06": 7.61, "DD-PBE0": 7.66, "r²SCAN": 6.32, "PBEsol": 5.4}, {"member": "Y_Sn(0) in rutile SnO₂", "HSE06": 4.32, "DD-PBE0": 4.44, "r²SCAN": 4.12, "PBEsol": 2.84}, {"member": "Y_Ti(0) in anatase TiO₂", "note": "perhaps not the lowest state", "HSE06": 4.67, "DD-PBE0": 4.38, "r²SCAN": 4.99, "PBEsol": 4.01}, {"member": "Y_Ti(0) in rutile TiO₂", "HSE06": 0.27, "DD-PBE0": 0.34, "r²SCAN": 0.39, "PBEsol": 0.52}, {"member": "Y_Zr(0) in Hf₀.₅Zr₀.₅O₂ in hafnia's polar orthorhombic form, with Hf and Zr in alternate (001) planes", "note": "a small coupling of Zr is rough; perhaps not the lowest state", "HSE06": 1.25, "DD-PBE0": 1.09, "r²SCAN": 1.11, "PBEsol": 0.71}, {"member": "Y_Zr(0) in monoclinic ZrO₂", "note": "a small coupling of Zr is rough; perhaps not the lowest state", "HSE06": 3.31, "DD-PBE0": 3.16, "r²SCAN": 3.35, "PBEsol": 2.57}, {"member": "Y_Zr(0) in zircon, ZrSiO₄", "note": "a small coupling of Zr is rough", "HSE06": -1.77, "DD-PBE0": -1.82, "r²SCAN": -1.79, "PBEsol": -1.09}], "agreement": {"margin": 1.0, "all methods": {"on_each_member's_sign": {"agree": 14, "disagree": 1, "too_close_to_tell": 3}, "on_each_pair's_order": {"agree": 110, "disagree": 19, "too_close_to_tell": 24}}, "DD-PBE0 against HSE06": {"on_each_member's_sign": {"agree": 16, "disagree": 0, "too_close_to_tell": 2}, "on_each_pair's_order": {"agree": 135, "disagree": 0, "too_close_to_tell": 18}, "mean_difference": -0.0244, "mean_absolute_difference_as_percent_of_the_mean_size": 3.0, "mean_absolute_difference_in_changes_between_members_as_percent_of_their_mean_size": 3.1}, "r²SCAN against HSE06": {"on_each_member's_sign": {"agree": 15, "disagree": 0, "too_close_to_tell": 3}, "on_each_pair's_order": {"agree": 124, "disagree": 5, "too_close_to_tell": 24}, "mean_difference": 0.641, "mean_absolute_difference_as_percent_of_the_mean_size": 25.5, "mean_absolute_difference_in_changes_between_members_as_percent_of_their_mean_size": 32.6}, "PBEsol against HSE06": {"on_each_member's_sign": {"agree": 14, "disagree": 1, "too_close_to_tell": 3}, "on_each_pair's_order": {"agree": 110, "disagree": 19, "too_close_to_tell": 24}, "mean_difference": 1.29, "mean_absolute_difference_as_percent_of_the_mean_size": 59.1, "mean_absolute_difference_in_changes_between_members_as_percent_of_their_mean_size": 71.7}}}, {"quantity": "the net spin in the space that is nearer to the guest than to any other atom, in electrons", "methods_and_checks": ["These are calculated by DFT in VASP, in HSE06, a dielectric-dependent PBE0, r²SCAN and PBEsol, all at HSE06's static structure, with no spin–orbit coupling. Even in the hybrids, a small isotropic part can be off by tens of per cent or more for that reason, as each record's tests on radicals show. Each cell has one k-point. For the same spin density a coupling goes as 1/S. Against measured couplings, HSE06's median error in size was 7% for nuclei other than transition-metal guests' own, which passed our check, and 39% for those, which missed it: d³ and d⁵ ions were too small, and the d⁷ and d⁸ ions of Co, Ni and Cu too large."], "members": [{"member": "Y_Al(+1) in wurtzite AlN", "HSE06": 0.053, "DD-PBE0": 0.053, "r²SCAN": 0.049, "PBEsol": 0.046}, {"member": "Y_Al(+1) in α-Al₂O₃", "HSE06": 0.007, "DD-PBE0": 0.006, "r²SCAN": 0.007, "PBEsol": 0.009}, {"member": "Y_Ge(0) in quartz-type GeO₂", "note": "perhaps not the lowest state", "HSE06": -0.007, "DD-PBE0": -0.006, "r²SCAN": -0.009, "PBEsol": -0.008}, {"member": "Y_Ge(0) in rutile GeO₂", "HSE06": -0.005, "DD-PBE0": -0.005, "r²SCAN": -0.005, "PBEsol": -0.004}, {"member": "Y_Hf(0) in Hf₀.₅Zr₀.₅O₂ in hafnia's polar orthorhombic form, with Hf and Zr in alternate (001) planes", "note": "a small coupling of Zr is rough; perhaps not the lowest state", "HSE06": 0.004, "DD-PBE0": 0.004, "r²SCAN": 0.003, "PBEsol": 0.003}, {"member": "Y_Hf(0) in hafnon, HfSiO₄", "HSE06": 0.002, "DD-PBE0": 0.002, "r²SCAN": 0.002, "PBEsol": 0.002}, {"member": "Y_Hf(0) in monoclinic HfO₂", "note": "perhaps not the lowest state", "HSE06": -0.005, "DD-PBE0": -0.005, "r²SCAN": -0.005, "PBEsol": -0.004}, {"member": "Y_Hf(0) in polar orthorhombic HfO₂", "note": "its own record has a further note; perhaps not the lowest state", "HSE06": 0.004, "DD-PBE0": 0.004, "r²SCAN": 0.003, "PBEsol": 0.004}, {"member": "Y_In(+1) in bixbyite In₂O₃", "note": "on site 2 of In's 2 kinds (6 O at a mean 2.19 Å in the crystal)", "HSE06": 0.0, "DD-PBE0": 0.0, "r²SCAN": 0.0, "PBEsol": 0.0}, {"member": "Y_La(+1) in hexagonal La₂O₃", "HSE06": -0.012, "DD-PBE0": -0.012, "r²SCAN": -0.011, "PBEsol": -0.008}, {"member": "Y_Si(0) in α-quartz SiO₂", "HSE06": -0.005, "DD-PBE0": -0.004, "r²SCAN": -0.006, "PBEsol": -0.005}, {"member": "Y_Si(0) in β-Si₃N₄", "HSE06": -0.006, "DD-PBE0": -0.006, "r²SCAN": -0.006, "PBEsol": -0.003}, {"member": "Y_Sn(0) in rutile SnO₂", "HSE06": -0.005, "DD-PBE0": -0.005, "r²SCAN": -0.007, "PBEsol": -0.005}, {"member": "Y_Ti(0) in anatase TiO₂", "note": "perhaps not the lowest state", "HSE06": -0.001, "DD-PBE0": -0.001, "r²SCAN": -0.002, "PBEsol": -0.001}, {"member": "Y_Ti(0) in rutile TiO₂", "HSE06": 0.0, "DD-PBE0": 0.0, "r²SCAN": 0.0, "PBEsol": 0.0}, {"member": "Y_Zr(0) in Hf₀.₅Zr₀.₅O₂ in hafnia's polar orthorhombic form, with Hf and Zr in alternate (001) planes", "note": "a small coupling of Zr is rough; perhaps not the lowest state", "HSE06": -0.002, "DD-PBE0": -0.002, "r²SCAN": -0.002, "PBEsol": -0.002}, {"member": "Y_Zr(0) in monoclinic ZrO₂", "note": "a small coupling of Zr is rough; perhaps not the lowest state", "HSE06": -0.005, "DD-PBE0": -0.005, "r²SCAN": -0.006, "PBEsol": -0.005}, {"member": "Y_Zr(0) in zircon, ZrSiO₄", "note": "a small coupling of Zr is rough", "HSE06": 0.002, "DD-PBE0": 0.002, "r²SCAN": 0.002, "PBEsol": 0.002}], "agreement": {"margin": 0.02, "all methods": {"on_each_member's_sign": {"agree": 1, "disagree": 0, "too_close_to_tell": 17}, "on_each_pair's_order": {"agree": 17, "disagree": 0, "too_close_to_tell": 136}}, "DD-PBE0 against HSE06": {"on_each_member's_sign": {"agree": 1, "disagree": 0, "too_close_to_tell": 17}, "on_each_pair's_order": {"agree": 17, "disagree": 0, "too_close_to_tell": 136}, "mean_difference": 5.56e-05, "mean_absolute_difference_as_percent_of_the_mean_size": null, "mean_absolute_difference_in_changes_between_members_as_percent_of_their_mean_size": null}, "r²SCAN against HSE06": {"on_each_member's_sign": {"agree": 1, "disagree": 0, "too_close_to_tell": 17}, "on_each_pair's_order": {"agree": 17, "disagree": 0, "too_close_to_tell": 136}, "mean_difference": -0.000667, "mean_absolute_difference_as_percent_of_the_mean_size": null, "mean_absolute_difference_in_changes_between_members_as_percent_of_their_mean_size": null}, "PBEsol against HSE06": {"on_each_member's_sign": {"agree": 1, "disagree": 0, "too_close_to_tell": 17}, "on_each_pair's_order": {"agree": 17, "disagree": 0, "too_close_to_tell": 136}, "mean_difference": 0.000111, "mean_absolute_difference_as_percent_of_the_mean_size": null, "mean_absolute_difference_in_changes_between_members_as_percent_of_their_mean_size": null}}}]}